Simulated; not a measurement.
{"material": "Fm-3m RbF(100) on P4mm PbTiO₃(100)", "family": "junctions of semiconductors and insulators", "design": {"substrate": "PbTiO3", "film": "RbF", "fit": 1}, "method": "One abrupt interface between two stoichiometric slabs in vacuum, at 0 K, with the film strained to the substrate. Indices are on the axes of each space group's standard setting. Each crystal was relaxed beforehand in r²SCAN+rVV10 in VASP. The learned potential PET-MAD ranked its faces and endings, and with D3 chose the arrangement, and but for magnetic metals and some other magnets set the film's thinning and inner displacements and each slab's far face, which DFT holds as they are. r²SCAN+rVV10 in our DFT code (PAW, 480 eV, dipole correction) relaxed up to 6 Å on each side of the interface, and the same atoms of each slab alone, for up to three pairs of endings. The values are those of the pair with the highest work of separation less the cost of its two cuts, which is the potential's less what the bare slabs gain in DFT. Band edges are those of the unstrained bulk crystals in HSE06, plus any spin–orbit shift from r²SCAN in VASP, lined up by the atoms' potentials in each slab's middle, and followed to the interface along any field there.", "check_against_measurements": {"summary": "The valence offsets were compared with published measurements on 103 pairs, whatever face was measured, and the conduction offsets on 40, many of them derived from measured gaps. They were 0.91 and 0.93 eV off (root mean square). Half of the valence offsets were within 0.38 eV, but 19 missed by over 1 eV, and the worst by 3.9 eV. Sorted afterwards, those with a face that is said to be made neutral by a partly filled plane, or with a warning of a field, did no better than predicting no change, and those with a gap of over 6 eV were about 1.2 eV off. The work and the dipole are unchecked. About a fifth of the library was added after this comparison: most of its magnets, ordered alloys and semimetals, every crystal of over 24 atoms, and those with Pr, Nd or a noble gas.", "properties": {"valence offset": {"bar": "missed, with a mean error in a change of 0.92 eV, against a bar of 0.35 and 1.76 for predicting no change", "least_change_taken_as_resolved": "0.95 eV"}, "conduction offset": {"bar": "missed, with a mean error in a change of 0.70 eV, against a bar of 0.35 and 1.42 for predicting no change", "least_change_taken_as_resolved": "0.95 eV"}}}, "known_limit": "Our DFT code often warns that a k-mesh, which is shifted off Γ, lacks the crystal's symmetry. For 107 bulk crystals with that warning, the HSE06 gaps were within 0.1 eV of VASP's. Its effect on the slabs is untested.", "warnings": ["Nothing tests how far the two crystals would react in time, or whether this interface could be grown. Other faces, endings or oxygen contents can give very different values."], "substrate": {"formula": "PbTiO3", "space_group": "P4mm", "lattice_lengths_A": [3.895, 3.895, 4.133], "face": "(100)", "cells_in_the_ending": 1, "outer_planes_before_relaxing": "TiO₂, PbO at 1.9 Å", "on_the_relaxed_bare_face": "each element's outermost atom lies at a depth of 0.0 Å for O, 0.2 Å for Ti and 1.8 Å for Pb", "hse06_gap_eV": 2.86, "r2scan_rvv10_gap_without_spin_orbit_coupling_eV": 2.0, "spin_orbit_coupling_included": true, "bare_ionisation_energy_eV": 6.12, "bare_electron_affinity_eV": 3.26}, "film": {"formula": "RbF", "space_group": "Fm-3m", "lattice_lengths_A": [5.588, 5.588, 5.588], "face": "(100)", "cells_in_the_ending": 1, "outer_planes_before_relaxing": "RbF, RbF at 2.8 Å", "on_the_relaxed_bare_face": "each element's outermost atom lies at a depth of 0.0 Å for Rb and 0.1 Å for F", "note": "The lattice lengths are the unstrained crystal's, and the bare levels the strained film's.", "hse06_gap_eV": 7.74, "r2scan_rvv10_gap_without_spin_orbit_coupling_eV": 6.35, "spin_orbit_coupling_included": true, "bare_ionisation_energy_eV": 7.36, "bare_electron_affinity_eV": -0.38}, "fit": "1 cell of RbF(100) on 1 of PbTiO₃(100), with [01-1] along [010], in 16.1 Å² and 39 atoms; the film is strained by +4.6% and −1.4% in the plane and −0.5% along its normal", "values": {"valence_offset_eV": -3.64, "conduction_offset_eV": 1.24, "work_of_separation_J_per_m2": 1.69, "shortest_distance_across_A": 2.07, "interface_dipole_eV": -2.4, "alignment": "straddling (type I), with the lower conduction edge in PbTiO₃ and the higher valence edge in PbTiO₃"}, "standard_errors": {}, "definitions": {"valence_offset_eV": "The film's valence edge less the substrate's.", "conduction_offset_eV": "The film's conduction edge less the substrate's.", "work_of_separation_J_per_m2": "The energy to part the interface into two relaxed slabs, with the film still strained.", "shortest_distance_across_A": "The shortest distance between an atom of the substrate and one of the film.", "interface_dipole_eV": "How far joining raises the film's levels against the substrate's, from where a common vacuum level puts them."}, "search": ["the learned potential PET-MAD, with D3's dispersion, relaxed 32 placings of 2 pairs of endings, and has a work of separation of 1.72 J/m² for this one", "PbTiO₃ ends, before relaxing and in one cell of its face, in TiO₂, PbO at 1.9 Å", "RbF ends, before relaxing and in one cell of its face, in RbF, RbF at 2.8 Å"], "other_endings": ["in the same DFT with PbTiO₃ ending in PbO, TiO₂ at 1.9 Å, which ranks 1.06 J/m² behind: valence offset −3.47 eV, conduction offset +1.41 eV, dipole −1.24 eV and work of separation 0.63 J/m², with a bare ionisation energy of 5.13 eV for PbTiO₃ and F–Pb nearest across (its joined cell's furthest atom, of Pb, moved 0.17 Å)"], "bonding": "shortest distance across 2.07 Å (F–Ti, the film's atom first); contacts within 1.17 times their covalent radii and 0.7 Å of both atoms' shortest: F–Ti 6.2 per nm² at 2.07 Å, Rb–O 24.8 per nm² at 2.85–3.02 Å", "structure": {"cell_A": [[3.895, 0.0, 0.0], [0.0, 4.133, 0.0], [0.0, 0.0, 50.4]], "symbols": "Pb O Ti O O Pb O Ti O O Pb O Ti O O Pb O Ti O O Pb O Ti O O Rb F Rb F Rb F Rb F Rb F Rb F Rb F", "substrate_atoms": 25, "positions_from_the_learned_potential_A": [[0.01, 3.96, 7.08], [1.95, 2.58, 7.07], [1.95, 2.21, 8.92], [1.94, 0.44, 8.93], [3.89, 2.58, 8.95], [0.01, 4.12, 10.94], [1.94, 2.56, 10.92], [1.95, 2.23, 12.85], [1.95, 0.44, 12.85], [0.0, 2.54, 12.85], [0.0, 0.02, 14.8], [1.95, 2.54, 14.8], [1.95, 2.23, 16.75], [1.95, 0.44, 16.75], [0.0, 2.54, 16.75], [0.0, 0.02, 18.7], [1.95, 2.54, 18.7], [1.96, 2.22, 20.63], [1.95, 0.46, 20.63], [3.89, 2.55, 20.63], [0.0, 0.01, 22.66], [1.95, 2.54, 22.59], [1.95, 2.22, 24.47], [1.95, 0.45, 24.51], [0.0, 2.5, 24.53], [3.86, 0.3, 43.33], [1.92, 2.37, 43.28], [1.93, 2.38, 40.55], [3.86, 0.31, 40.57], [3.86, 0.3, 37.77], [1.92, 2.37, 37.77], [1.92, 2.37, 34.98], [3.86, 0.3, 34.98], [3.86, 0.3, 32.2], [1.92, 2.37, 32.2], [1.91, 2.36, 29.46], [3.85, 0.3, 29.41], [0.0, 0.3, 26.64], [1.95, 2.42, 26.51]], "relaxed_positions_A": [[0.01, 3.96, 7.08], [1.95, 2.58, 7.07], [1.95, 2.21, 8.92], [1.94, 0.44, 8.93], [3.89, 2.58, 8.95], [0.01, 4.12, 10.94], [1.94, 2.56, 10.92], [1.95, 2.23, 12.85], [1.95, 0.44, 12.85], [0.0, 2.54, 12.85], [0.0, 0.02, 14.8], [1.95, 2.54, 14.8], [1.95, 2.23, 16.75], [1.95, 0.44, 16.75], [0.0, 2.54, 16.75], [0.0, 0.02, 18.7], [1.95, 2.54, 18.7], [1.95, 2.23, 20.63], [1.95, 0.46, 20.64], [3.9, 2.55, 20.64], [-0.0, 0.03, 22.64], [1.95, 2.54, 22.59], [1.95, 2.24, 24.48], [1.95, 0.46, 24.52], [-0.0, 2.51, 24.53], [3.87, 0.31, 43.3], [1.92, 2.37, 43.25], [1.93, 2.38, 40.51], [3.87, 0.31, 40.54], [3.87, 0.31, 37.73], [1.92, 2.37, 37.73], [1.92, 2.37, 34.95], [3.87, 0.31, 34.95], [3.87, 0.31, 32.17], [1.92, 2.37, 32.17], [1.92, 2.37, 29.38], [3.86, 0.3, 29.42], [-0.0, 0.32, 26.61], [1.95, 2.42, 26.53]], "largest_force_eV_per_A": 0.006}, "run_times": ["structure search with the learned potential PET-MAD and D3 (39 atoms): 103 s on 16 vCPUs (AMD EPYC).", "r²SCAN+rVV10 potentials and edges of a bulk crystal in our DFT code, 2 runs (2 to 5 atoms): 4 to 7 s each on 16 vCPUs (AMD EPYC).", "HSE06 band edges of a bulk crystal in our DFT code, 2 runs (2 to 5 atoms): 4 to 10 s each on 16 vCPUs (AMD EPYC).", "r²SCAN+rVV10 relaxation of a slab in our DFT code, 5 runs (14 to 39 atoms): 16 to 68 s each on 16 vCPUs (AMD EPYC).", "r²SCAN+rVV10 single point of a slab in our DFT code, 5 runs (14 to 39 atoms): 7 to 28 s each on 16 vCPUs (AMD EPYC)."]}